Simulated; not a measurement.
{"reaction": "Ta(CH3O)(CH3)3Cl + CH3OH → Ta(CH3O)2(CH3)3 + HCl", "what": "Protolysis in the gas: the CH3O of CH3OH takes the place of Cl on Ta, and that leaves with its H.", "about": "One reaction of two uncharged molecules in the gas. The first is a precursor for atomic layer or chemical vapour deposition, a fragment of one or the product of its earlier exchanges, and the other a co-reactant, etchant, by-product or radical that it may meet. Such reactions run where doses overlap, and are only analogues of those on a surface. The reaction was listed by rule, so the same pair may react faster in another way, and its molecules may never have been made. Each is taken as a monomer, though some, such as BH3 and many of Al's, dimerise. Formulas show which atoms are joined, and no multiple bonds.", "method": {"program": "PySCF 2.15.1, in Gaussian basis sets with density fitting. Elements beyond Kr have scalar-relativistic core potentials, and lighter ones no relativity.", "search": "The learned potential OrbMol-v2 searched each molecule's shapes, conformers and spins. It sought the path from random guesses with the bonds half made, and by drawing the free molecules together, and followed each saddle down on both sides. Isomers of one complex are taken to interconvert freely.", "structures": "The lowest few forms of each molecule and the lowest path's saddles were relaxed in ωB97X-D3(BJ), in def2-TZVP with def2-SVP on C and H. So were that path's intermediates, and the reactants' complex and the deepest one where the potential binds them by over 34 kJ/mol, in one whole spin. That functional also gave the harmonic vibrations (by finite differences), the dipoles, the Mayer bond orders and the Hirshfeld charges, whose free atoms are spherical, spin-restricted Hartree–Fock ones.", "energies": "Single points on those structures in def2-TZVPD, with no counterpoise correction. ωB97M-V is the main method, and each molecule has the spin that is lowest in it. Open shells are unrestricted, and so is a singlet saddle, pair's complex or molecule with a partly filled d shell, where ωB97X-D3(BJ) finds that lower. Those states were tested for stability only in that functional, from which the others start. The d⁰ molecules of Cr, Ru and Os were tested too, unless a doubt says otherwise, but are taken as open shells only where all four functionals prefer that by 8 kJ/mol or more, since exact exchange favours it. Other singlet molecules are restricted and untested. r²SCAN has no exact exchange, and usually puts barriers too low. Spin–orbit coupling is left out, but for the levels of free O, OH and halogen atoms, which are from separate first-order PBE0 runs in our DFT code.", "CCSD(T)": "On restricted Hartree–Fock orbitals with a frozen core, in def2-TZVPP, plus MP2's change on going to def2-QZVPP. It isn't extrapolated to a complete basis. Transition metals' outer s and p shells, and the d shells of Ga to Br and In to I, are correlated in these valence bases with no counterpoise correction, which overbinds their saddles and complexes (by up to 26 kJ/mol, or 39%, in a few tests in MP2).", "thermal_terms": "Ideal gases at 1 bar, of rigid rotors with unscaled harmonic vibrations, each in one conformer. The entropy of modes under about 100 cm⁻¹ is damped by Grimme's formula. All the methods share these terms.", "rates": "Transition-state theory from the free reactants over each saddle, with Eckart's tunnelling. That is in series with their meeting, as hard spheres 5 Å across, and with the products' parting, by detailed balance with such a meeting (or for a single product, with its falling apart at kT/h). They're forward rates, in the limit of high pressure, with any complex in a steady state. An error of 10 kJ/mol changes one eightfold at 300 °C. The shared entropies' error can be tenfold too, and isn't in the spread."}, "known_errors": ["Against measurements on small molecules, ωB97M-V missed three of our five marks. Its reaction enthalpies are off by 7 kJ/mol on average (8%) in 27 cases with no transition metal, which passed, and by 20 (24%) in 14 with one, which missed. Its 16 rates of abstraction are off threefold on average, which passed. Its 12 other rates are off twentyfold, and their changes between like cases by 106%, which missed. The worst are its only two of transition metals: Ti(NMe2)4 with NH3 is ten million times too slow, for no known reason, and Fe(CO)4 with H2, which changes spin, 20,000 times too fast. Its 20 activation energies are off by 7 kJ/mol (42%), which missed. In that order CCSD(T), which lacks that Ti case, is off by 6%, 16%, elevenfold, eightfold and 21%. Four more cases have no calculated rate. Nearly all the rates are of silanes and germanes, and none is of Mo, W, Ru, Rh or Ir, nor of an exchange between centres, a silylation, an addition to an oxo or a transfer of O.", "In 47 random cases with a rate, most of them small, a separate search from other random starts gave one over ten times higher in 1 (2%), by 300,000 times, and over ten times lower in 2.", "DFT refines only the potential's lowest saddle for a stage, unless that fails. "], "molecules": {"Ta(CH3O)(CH3)3Cl": {"spin": "singlet", "reacting_bonds": ["Ta–Cl 2.37 Å, order 1.04"], "charges_e": ["Ta +0.71"], "dipole_D": 4.39, "symmetry_number": 3}, "CH3OH": {"spin": "singlet", "reacting_bonds": ["H–O 0.96 Å, order 0.98"], "dipole_D": 1.78, "symmetry_number": 1}, "Ta(CH3O)2(CH3)3": {"spin": "singlet", "reacting_bonds": ["Ta–O 1.89 Å, order 1.11"], "charges_e": ["Ta +0.74"], "dipole_D": 0.81, "symmetry_number": 2}, "HCl": {"spin": "singlet", "reacting_bonds": ["H–Cl 1.28 Å, order 0.99"], "dipole_D": 1.26, "symmetry_number": 1}}, "reaction_enthalpy_at_298_K_kJ_mol": {"ωB97M-V": 4.3, "PW6B95-D3(BJ)": 5.2, "PBE0-D3(BJ)": 7.9, "r²SCAN-D4": 2.3, "CCSD(T)": 1.2, "range": "6.7 kJ/mol, of values near zero", "signs": "too near zero to tell"}, "of_which_zero_point_kJ_mol": -11.2, "reaction_entropy_at_298_K_J_mol_K": -13.7, "ωB97M-V_reaction_free_energy_at_1_bar_kJ_mol": {"100 °C": 9.9, "200 °C": 12.0, "300 °C": 14.1, "400 °C": 16.2}, "paths": [{"whole_spin": "singlet", "tries": 176, "path": "The lowest found. A lower one may exist.", "stages": [{"saddle_between": "the reactants' complex and the products' complex, by descents in DFT", "imaginary_mode_cm-1": "538i", "enthalpy_over_the_free_reactants_at_298_K_kJ_mol": {"ωB97M-V": 13.4, "PW6B95-D3(BJ)": 16.6, "PBE0-D3(BJ)": 11.3, "r²SCAN-D4": 1.8, "range": "14.8 kJ/mol, 137% of their mean size", "signs": "too near zero to tell"}, "of_which_zero_point_kJ_mol": -6.5, "entropy_at_298_K_J_mol_K": -168.7, "parting": ["Ta–Cl 3.13 Å, order 0.28", "H–O 1.23 Å, order 0.38"], "forming": ["Ta–O 2.05 Å, order 0.69", "H–Cl 1.52 Å, order 0.58"], "charge_on_the_first_reactants_atoms_e": -0.07, "structure_Å": "Ta 0.00 0.00 0.00; C 0.34 2.10 -0.38; H -0.28 2.69 0.32; H 0.03 2.37 -1.40; H 1.39 2.40 -0.24; C -0.94 -0.41 1.90; H -2.04 -0.41 1.87; H -0.61 -1.38 2.31; H -0.60 0.39 2.59; C 0.66 -1.30 -1.58; H -0.10 -1.43 -2.36; H 0.94 -2.30 -1.21; H 1.56 -0.82 -2.01; C 2.71 0.27 1.69; H 2.98 1.33 1.53; H 2.43 0.13 2.75; H 3.58 -0.36 1.46; O 1.64 -0.07 0.86; Cl -2.17 -2.22 -0.42; C -2.82 1.43 -0.78; H -2.38 2.40 -1.02; H -3.61 1.20 -1.52; H -3.27 1.48 0.23; O -1.83 0.42 -0.82; H -2.22 -0.74 -0.73"}], "lowest_complexes_found": [{"what": "the reactants' complex", "enthalpy_over_the_free_reactants_at_298_K_kJ_mol": {"ωB97M-V": -32.2, "PW6B95-D3(BJ)": -25.7, "PBE0-D3(BJ)": -21.9, "r²SCAN-D4": -26.2, "range": "10.3 kJ/mol, 39% of their mean size", "signs": "agree"}, "entropy_at_298_K_J_mol_K": -161.8, "parting": ["Ta–Cl 2.39 Å, order 1.01", "H–O 0.96 Å, order 0.94"], "forming": ["Ta–O 2.49 Å, order 0.22", "H–Cl 3.22 Å, order 0.00"], "charge_on_the_first_reactants_atoms_e": -0.16}]}], "rates": {"°C": [100, 200, 300, 400], "log10_rate_constant_cm3_per_molecule_and_s": {"ωB97M-V": [-17.0, -16.5, -16.1, -15.8], "PW6B95-D3(BJ)": [-17.5, -16.9, -16.4, -16.1], "PBE0-D3(BJ)": [-16.7, -16.3, -15.9, -15.6], "r²SCAN-D4": [-15.4, -15.2, -15.0, -14.9], "range": [2.1, 1.7, 1.4, 1.2]}, "ωB97M-V_log10_chance_per_collision": [-7.7, -7.2, -6.8, -6.5], "ωB97M-V_limited_at_300_°C_by": "a saddle", "ωB97M-V_tunnelling_factor_at_the_highest_saddle": [1.2, 1.1, 1.1, 1.1]}, "run_times": ["search over shapes, conformers and spins, with the learned potential OrbMol-v2, 4 runs (2 to 23 atoms): 10 to 89 s each on 4 vCPUs (AMD EPYC, Intel Xeon).", "ωB97X-D3(BJ) relaxations and vibrations, and single points in four functionals, in PySCF, 2 runs (19 to 23 atoms): 1,453 to 1,830 s each on 8 vCPUs (AMD EPYC).", "ωB97X-D3(BJ) relaxations and vibrations, and single points in four functionals, in PySCF, 2 runs (2 to 6 atoms): 8 to 31 s each on 4 vCPUs (AMD EPYC).", "search for a reaction's path, with the learned potential OrbMol-v2, 2 runs (25 atoms): 1,097 to 1,243 s each on 16 vCPUs (AMD EPYC).", "ωB97X-D3(BJ) saddle search and vibrations, and single points in four functionals, in PySCF (25 atoms): 6,351 s on 8 vCPUs (Intel Xeon).", "ωB97X-D3(BJ) relaxation of a complex, its vibrations, and single points in four functionals, in PySCF (25 atoms): 5,043 s on 8 vCPUs (AMD EPYC).", "CCSD(T) in a triple-zeta basis, and MP2 in that and a quadruple-zeta one, in PySCF, 2 runs (19 to 23 atoms): 3,593 to 6,059 s each on 32 vCPUs (Intel Xeon).", "CCSD(T) in a triple-zeta basis, and MP2 in that and a quadruple-zeta one, in PySCF, 2 runs (2 to 6 atoms): 4 to 21 s each on 4 vCPUs (AMD EPYC)."]}